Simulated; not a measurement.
{"material": "perovskite CaTiO₃ with 1 Ca for Ti and 1 O vacancy in 8 formula units, in the lowest arrangement found, stress-free", "wanted": "its energy against competing phases", "series": ["perovskite CaTiO₃ with 1 M for Ti and 1 O vacancy in 8 formula units, in the lowest arrangement found, stress-free: M changes"], "method": "Plane-wave PAW DFT in VASP 6.6.1 (a patched build, r10), at 0 K and without spin, in a neutral periodic cell, Ca₉Ti₇O₂₃. It has a cutoff of 600 eV, mostly the GW potentials, a correction for Pulay stress, and 8 k-points, moved a quarter of a step off Γ. The learned potential PET-MAD relaxed all 3 distinct arrangements of the added and missing atoms. It then searched for distortions from 40 shaken starts, and PBEsol relaxed its lowest 3 minima and went on from the lowest. Each functional relaxed the atoms and the lattice itself, and went on downhill wherever a vibration at Γ was unstable, alone or with a strain, whose stiffness was taken from the learned potential. So only distortions with this cell's period were tried. PBEsol then relaxed the cell again from forms in which some or all of its oppositely polarised chains of octahedra were made parallel. None ended in another form of this phase that was clearly lower. Each other phase has its own search and relaxations, in a cell and on a k-mesh of its own. HSE06's energies are for the r²SCAN+rVV10 structures, as PBEsol's on a fine k-mesh plus the hybrid's change from it on a coarse one.", "definitions": "A formula unit is that of the undoped host, CaTiO₃, with its share of any added or missing atoms. Energies have no zero-point or thermal part, and no surfaces. A cell's framework is the bonds of the cations on Ti's sites, up to 1.3 times each one's mean length. The cell counts as its phase while it keeps most of the ideal framework's bonds, gains few others, and keeps roughly its shape, so it may be tilted, distorted, or rebuilt around a dopant. Coordinations are Hoppe's effective ones. Other compounds of these elements, which weren't tried, may lie lower.", "known_errors": ["These energies have no check against measurements for such oxides.", "In four cases, finer k-meshes moved these energies by up to 1.5 meV per formula unit (6% of that difference), and HSE06's by up to 4 meV (1% of that one).", "A doped cell is one arrangement, and not an average over them. So the arrangement, and the cell's shape, can decide the sign of a change, and of a trend with the share.", "The learned potential slightly favours polar forms. Of the first 135 cells that were searched again from another seed, two ended lower, by 1 and 4 meV per formula unit. "], "a_formula_unit_could_split_into": {"perovskite CaTiO₃": 0.875, "rock-salt CaO": 0.25}, "its energy over the compounds into which it could split, in meV per formula unit": {"r²SCAN+rVV10": 339.8, "PBEsol": 297.7, "LDA": 330.2, "HSE06": 303.6, "methods_agree_on_the_sign": "yes"}, "each_phase_in_r²SCAN+rVV10": {"perovskite": {"space_group": "P1", "a_b_c_A": [3.872, 3.843, 3.839], "volume_per_formula_unit_A3": 57.11, "mean_bond_A_and_coordination": {"Ca": [2.414, 6.8], "Ti": [1.937, 5.4]}, "framework's_bonds": {"ideal": 46, "lost": 0, "new": 0}, "largest_shift_from_an_ideal_site_A": 0.76, "HSE06_gap_eV": 3.84}, "perovskite CaTiO₃": {"space_group": "Pnma", "a_b_c_A": [3.813, 3.813, 3.802], "volume_per_formula_unit_A3": 55.25, "mean_bond_A_and_coordination": {"Ca": [2.462, 7.7], "Ti": [1.953, 6.0]}, "framework's_bonds": {"ideal": 24, "lost": 0, "new": 0}, "largest_shift_from_an_ideal_site_A": 0.44, "HSE06_gap_eV": 3.97}, "rock-salt CaO": {"space_group": "Fm-3m", "a_b_c_A": [4.777, 4.777, 4.777], "volume_per_formula_unit_A3": 27.25, "mean_bond_A_and_coordination": {"Ca": [2.388, 6.0]}, "framework's_bonds": {"ideal": 48, "lost": 0, "new": 0}, "largest_shift_from_an_ideal_site_A": 0.0, "HSE06_gap_eV": 5.34}}, "run_times": ["a search with the learned potential PET-MAD, 3 runs (16 to 39 atoms): 34 to 272 s each on 16 vCPUs (AMD EPYC, Intel Xeon).", "PBEsol relaxation in VASP, 14 runs (39 atoms): 416 to 1,237 s each on 32 vCPUs (AMD EPYC, Intel Xeon).", "PBEsol forces on displaced atoms in VASP, 13 runs (39 atoms): 1,026 to 2,233 s each on 32 vCPUs (AMD EPYC, Intel Xeon).", "r²SCAN+rVV10 relaxation in VASP (39 atoms): 718 s on 32 vCPUs (AMD EPYC).", "PBEsol permittivity and Born charges by perturbation theory in VASP, 2 runs (39 atoms): 1,099 to 1,418 s each on 32 vCPUs (AMD EPYC).", "r²SCAN+rVV10 forces on displaced atoms in VASP, 7 runs (39 atoms): 770 to 1,601 s each on 32 vCPUs (AMD EPYC, Intel Xeon).", "r²SCAN+rVV10 relaxation under constant forces in VASP, 5 runs (39 atoms): 628 to 2,111 s each on 32 vCPUs (AMD EPYC).", "PBEsol relaxation under constant forces in VASP, 2 runs (39 atoms): 592 to 763 s each on 32 vCPUs (AMD EPYC, Intel Xeon).", "LDA relaxation in VASP (39 atoms): 636 s on 32 vCPUs (AMD EPYC).", "LDA forces on displaced atoms in VASP, 4 runs (39 atoms): 613 to 1,296 s each on 32 vCPUs (AMD EPYC).", "LDA permittivity and Born charges by perturbation theory in VASP (39 atoms): 794 s on 32 vCPUs (AMD EPYC).", "LDA relaxation under constant forces in VASP, 2 runs (39 atoms): 359 to 541 s each on 32 vCPUs (AMD EPYC).", "r²SCAN+rVV10 levels on a fine mesh in VASP (39 atoms): 1,192 s on 32 vCPUs (AMD EPYC).", "PBEsol levels on a fine mesh in VASP, 2 runs (39 atoms): 478 to 602 s each on 32 vCPUs (AMD EPYC).", "LDA levels on a fine mesh in VASP (39 atoms): 498 s on 32 vCPUs (AMD EPYC).", "HSE06 single point in VASP, 3 runs (16 to 39 atoms): 238 to 769 s each on 32 vCPUs (AMD EPYC, Intel Xeon).", "dielectric-dependent hybrid single point in VASP (39 atoms): 1,033 s on 32 vCPUs (Intel Xeon).", "PBEsol relaxation in VASP, 4 runs (16 to 20 atoms): 96 to 160 s each on 16 vCPUs (AMD EPYC, Intel Xeon).", "PBEsol forces on displaced atoms in VASP, 3 runs (16 to 20 atoms): 248 to 636 s each on 16 vCPUs (AMD EPYC).", "r²SCAN+rVV10 relaxation in VASP, 2 runs (16 to 20 atoms): 630 to 951 s each on 16 vCPUs (AMD EPYC).", "PBEsol permittivity and Born charges by perturbation theory in VASP, 2 runs (16 to 20 atoms): 528 to 872 s each on 16 vCPUs (AMD EPYC).", "r²SCAN+rVV10 forces on displaced atoms in VASP, 4 runs (16 to 20 atoms): 498 to 1,066 s each on 16 vCPUs (AMD EPYC, Intel Xeon).", "LDA relaxation in VASP, 2 runs (16 to 20 atoms): 141 to 184 s each on 16 vCPUs (AMD EPYC).", "LDA forces on displaced atoms in VASP, 3 runs (16 to 20 atoms): 131 to 623 s each on 16 vCPUs (AMD EPYC).", "PBEsol levels on a fine mesh in VASP, 2 runs (16 to 20 atoms): 107 to 185 s each on 16 vCPUs (AMD EPYC, Intel Xeon)."]}